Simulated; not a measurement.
{"series": "Ag clusters on bare AlN(10-10)", "what_changes": "the number of atoms", "about": "These values are gathered from the members' own records, and the series may have further members that aren't given here. A pair of members is compared in the methods that have both. The methods disagree on it if two put it in opposite orders, each by more than any stated margin, and it's otherwise too close to tell if one is within that margin. Signs are counted likewise. A percentage is null where the mean size is within the margin. Agreement between methods doesn't show that they're right.", "quantities": [{"quantity": "binding of the last atom, against a lone adatom, in eV", "methods_and_checks": ["Slab DFT in our DFT code, on the lowest flat and heaped clusters that a search with learned potentials and DFT found. Each semilocal method relaxed those, and any hybrid's or VASP's values are single points. A positive binding is a gain. One that breaks or much stretches a bond of the slab counts as reacted, and is used only where no other was found, or where most clusters react. A cluster is heaped if an atom sits on top of others, or stands over 1.2 Å above one and clearly further from the slab, so an upright one counts. Any other is called flat, and can be tilted, puckered or even three-dimensional. Either may be a saddle. This method missed our own marks against measurements. In r²SCAN+rVV10, dimers' binding on metals had a median error of 47% (0.09 eV; always guessing the measured median gives 34%), too strong in 6 of 14, with the right sign in 10 of 11 changes over 0.1 eV. Lone atoms' binding, nearly all on metals, had a median error of 26% (0.53 eV; always guessing the measured median gives 15%), too strong in 21 of 26, with the right sign in 48 of 62 changes over 0.1 eV. Whether the flat cluster of six is the lower gave the observed wetting in 50 of 59 pairs, and wrongly said 'wets' in 9 and 'does not wet' in 0, while guessing that metals alone are wetted gets 50. No nitride, silica or passivated face was among these. The search can miss a form's lowest cluster, and the slab, its mesh or a sheet's cell can be too small. A search of twice the effort from another seed, on 25 random pairs whose surface mostly stays intact, ended over 0.1 eV lower for 8 of 129 structures and as much higher for 1 (by at most 1.2 eV, or 11% of that one's binding against free atoms). It found 6 forms that the first hadn't, and missed 3. With a denser mesh (and a metal one layer thicker) or a wider sheet, the binding per atom of 12 clusters of four against free atoms moved by at most 0.09 eV (2%). Heaped less flat moved by at most 0.11 eV (10% of its mean size), but for one case whose new search missed the lowest heap, by 2.0 eV."], "members": [{"member": "2 atoms", "r²SCAN+rVV10": 1.18, "PBEsol": 1.38, "rev-vdW-DF2": 1.23, "HSE06+D3(BJ)": 1.21}, {"member": "3 atoms", "r²SCAN+rVV10": 0.58, "PBEsol": 0.61, "rev-vdW-DF2": 0.49}, {"member": "4 atoms", "r²SCAN+rVV10": 1.0, "PBEsol": 1.14, "rev-vdW-DF2": 1.06}], "agreement": {"margin": 0.05, "all methods": {"on_each_member's_sign": {"agree": 3, "disagree": 0}, "on_each_pair's_order": {"agree": 3, "disagree": 0}}, "PBEsol against r²SCAN+rVV10": {"on_each_member's_sign": {"agree": 3, "disagree": 0}, "on_each_pair's_order": {"agree": 3, "disagree": 0}, "mean_difference": 0.123, "mean_absolute_difference_as_percent_of_the_mean_size": 13.4, "mean_absolute_difference_in_changes_between_members_as_percent_of_their_mean_size": 28.3}, "rev-vdW-DF2 against r²SCAN+rVV10": {"on_each_member's_sign": {"agree": 3, "disagree": 0}, "on_each_pair's_order": {"agree": 3, "disagree": 0}, "mean_difference": 0.00667, "mean_absolute_difference_as_percent_of_the_mean_size": 7.2, "mean_absolute_difference_in_changes_between_members_as_percent_of_their_mean_size": 25.0}}}, {"quantity": "energy per atom over the bulk metal, in eV", "methods_and_checks": ["Slab DFT in our DFT code, on the lowest flat and heaped clusters that a search with learned potentials and DFT found. Each semilocal method relaxed those, and any hybrid's or VASP's values are single points. A positive binding is a gain. One that breaks or much stretches a bond of the slab counts as reacted, and is used only where no other was found, or where most clusters react. A cluster is heaped if an atom sits on top of others, or stands over 1.2 Å above one and clearly further from the slab, so an upright one counts. Any other is called flat, and can be tilted, puckered or even three-dimensional. Either may be a saddle. This method missed our own marks against measurements. In r²SCAN+rVV10, dimers' binding on metals had a median error of 47% (0.09 eV; always guessing the measured median gives 34%), too strong in 6 of 14, with the right sign in 10 of 11 changes over 0.1 eV. Lone atoms' binding, nearly all on metals, had a median error of 26% (0.53 eV; always guessing the measured median gives 15%), too strong in 21 of 26, with the right sign in 48 of 62 changes over 0.1 eV. Whether the flat cluster of six is the lower gave the observed wetting in 50 of 59 pairs, and wrongly said 'wets' in 9 and 'does not wet' in 0, while guessing that metals alone are wetted gets 50. No nitride, silica or passivated face was among these. The search can miss a form's lowest cluster, and the slab, its mesh or a sheet's cell can be too small. A search of twice the effort from another seed, on 25 random pairs whose surface mostly stays intact, ended over 0.1 eV lower for 8 of 129 structures and as much higher for 1 (by at most 1.2 eV, or 11% of that one's binding against free atoms). It found 6 forms that the first hadn't, and missed 3. With a denser mesh (and a metal one layer thicker) or a wider sheet, the binding per atom of 12 clusters of four against free atoms moved by at most 0.09 eV (2%). Heaped less flat moved by at most 0.11 eV (10% of its mean size), but for one case whose new search missed the lowest heap, by 2.0 eV."], "members": [{"member": "2 atoms", "r²SCAN+rVV10": 0.9, "PBEsol": 0.82, "rev-vdW-DF2": 0.71}, {"member": "3 atoms", "r²SCAN+rVV10": 0.91, "PBEsol": 0.85, "rev-vdW-DF2": 0.75}, {"member": "4 atoms", "r²SCAN+rVV10": 0.8, "PBEsol": 0.73, "rev-vdW-DF2": 0.63}], "agreement": {"margin": 0.04, "all methods": {"on_each_member's_sign": {"agree": 3, "disagree": 0}, "on_each_pair's_order": {"agree": 2, "disagree": 0, "too_close_to_tell": 1}}, "PBEsol against r²SCAN+rVV10": {"on_each_member's_sign": {"agree": 3, "disagree": 0}, "on_each_pair's_order": {"agree": 2, "disagree": 0, "too_close_to_tell": 1}, "mean_difference": -0.07, "mean_absolute_difference_as_percent_of_the_mean_size": 8.0, "mean_absolute_difference_in_changes_between_members_as_percent_of_their_mean_size": 18.2}, "rev-vdW-DF2 against r²SCAN+rVV10": {"on_each_member's_sign": {"agree": 3, "disagree": 0}, "on_each_pair's_order": {"agree": 2, "disagree": 0, "too_close_to_tell": 1}, "mean_difference": -0.173, "mean_absolute_difference_as_percent_of_the_mean_size": 19.9, "mean_absolute_difference_in_changes_between_members_as_percent_of_their_mean_size": 27.3}}}, {"quantity": "heaped less flat, for the whole cluster (positive if flat is lower), in eV", "methods_and_checks": ["Slab DFT in our DFT code, on the lowest flat and heaped clusters that a search with learned potentials and DFT found. Each semilocal method relaxed those, and any hybrid's or VASP's values are single points. A positive binding is a gain. One that breaks or much stretches a bond of the slab counts as reacted, and is used only where no other was found, or where most clusters react. A cluster is heaped if an atom sits on top of others, or stands over 1.2 Å above one and clearly further from the slab, so an upright one counts. Any other is called flat, and can be tilted, puckered or even three-dimensional. Either may be a saddle. This method missed our own marks against measurements. In r²SCAN+rVV10, dimers' binding on metals had a median error of 47% (0.09 eV; always guessing the measured median gives 34%), too strong in 6 of 14, with the right sign in 10 of 11 changes over 0.1 eV. Lone atoms' binding, nearly all on metals, had a median error of 26% (0.53 eV; always guessing the measured median gives 15%), too strong in 21 of 26, with the right sign in 48 of 62 changes over 0.1 eV. Whether the flat cluster of six is the lower gave the observed wetting in 50 of 59 pairs, and wrongly said 'wets' in 9 and 'does not wet' in 0, while guessing that metals alone are wetted gets 50. No nitride, silica or passivated face was among these. The search can miss a form's lowest cluster, and the slab, its mesh or a sheet's cell can be too small. A search of twice the effort from another seed, on 25 random pairs whose surface mostly stays intact, ended over 0.1 eV lower for 8 of 129 structures and as much higher for 1 (by at most 1.2 eV, or 11% of that one's binding against free atoms). It found 6 forms that the first hadn't, and missed 3. With a denser mesh (and a metal one layer thicker) or a wider sheet, the binding per atom of 12 clusters of four against free atoms moved by at most 0.09 eV (2%). Heaped less flat moved by at most 0.11 eV (10% of its mean size), but for one case whose new search missed the lowest heap, by 2.0 eV."], "members": [{"member": "3 atoms", "r²SCAN+rVV10": 0.89, "PBEsol": 0.85, "rev-vdW-DF2": 0.74}, {"member": "4 atoms", "r²SCAN+rVV10": 0.55, "PBEsol": 0.53, "rev-vdW-DF2": 0.39, "HSE06+D3(BJ)": 0.6}], "agreement": {"margin": 0.05, "all methods": {"on_each_member's_sign": {"agree": 2, "disagree": 0}, "on_each_pair's_order": {"agree": 1, "disagree": 0}}, "PBEsol against r²SCAN+rVV10": {"on_each_member's_sign": {"agree": 2, "disagree": 0}, "on_each_pair's_order": {"agree": 1, "disagree": 0}, "mean_difference": -0.03, "mean_absolute_difference_as_percent_of_the_mean_size": 4.2, "mean_absolute_difference_in_changes_between_members_as_percent_of_their_mean_size": 5.9}, "rev-vdW-DF2 against r²SCAN+rVV10": {"on_each_member's_sign": {"agree": 2, "disagree": 0}, "on_each_pair's_order": {"agree": 1, "disagree": 0}, "mean_difference": -0.155, "mean_absolute_difference_as_percent_of_the_mean_size": 21.5, "mean_absolute_difference_in_changes_between_members_as_percent_of_their_mean_size": 2.9}}}]}